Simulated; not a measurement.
{"series": "Adsorption of ZrCp(NMe2)3 on bixbyite In₂O₃(111)", "what_changes": "how the surface is ended", "about": "These values are gathered from the members' own records, and the series may have further members that aren't given here. A pair of members is compared in the methods that have both. The methods disagree on it if two put it in opposite orders, each by more than any stated margin, and it's otherwise too close to tell if one is within that margin. Signs are counted likewise. A percentage is null where the mean size is within the margin. Agreement between methods doesn't show that they're right.", "quantities": [{"quantity": "adsorption energy, in eV", "methods_and_checks": ["Plane-wave PAW DFT, with one adsorbate in a periodic slab's cell. A learned potential proposed the poses, r²SCAN+rVV10 relaxed the best, and the other functionals took its lowest structure, which they relaxed again on metals and left as it was elsewhere, so another form may be lower in them. Each value is for the lowest structure found in which the adsorbate stays whole, counted from the clean slab and the free adsorbate, and is negative for binding. A member that reacted in every start, or in effect in its lowest structure, is missing. Reactions weren't searched for and no barrier was calculated, so a member with no remark on a lower product may be only metastable too. Members can also differ in their cell, as each one's coverage shows, and unlike surfaces in their slab's thickness and in how fully they're ended."], "members": [{"member": "bare bixbyite In₂O₃(111)", "note": "0.6 per nm²; Zr bonded to the surface's O at 2.23 Å; its class is unchecked against measurements", "r²SCAN+rVV10": -2.91, "rev-vdW-DF2": -2.18, "RPBE-D3": -2.02, "HSE06-D3": -2.93, "ωB97M-V": -3.04}, {"member": "fluorinated bixbyite In₂O₃(111), with 3.4 bridging F per nm²", "note": "0.6 per nm²; Zr bonded to the surface's F at 2.13 Å, with 1 In–F bond of the slab opened; its class is unchecked against measurements", "r²SCAN+rVV10": -2.76, "rev-vdW-DF2": -2.1, "RPBE-D3": -1.95, "HSE06-D3": -2.72, "ωB97M-V": -2.89}, {"member": "hydroxylated bixbyite In₂O₃(111), with 3.4 bridging OH per nm²", "note": "0.6 per nm²; Zr bonded to the surface's O at 2.13 Å, with 1 In–O bond of the slab opened; its class is unchecked against measurements", "r²SCAN+rVV10": -1.76, "rev-vdW-DF2": -1.09, "RPBE-D3": -1.04, "HSE06-D3": -1.76, "ωB97M-V": -1.88}], "agreement": {"margin": 0.05, "all methods": {"on_each_member's_sign": {"agree": 3, "disagree": 0}, "on_each_pair's_order": {"agree": 3, "disagree": 0}}, "rev-vdW-DF2 against r²SCAN+rVV10": {"on_each_member's_sign": {"agree": 3, "disagree": 0}, "on_each_pair's_order": {"agree": 3, "disagree": 0}, "mean_difference": 0.687, "mean_absolute_difference_as_percent_of_the_mean_size": 27.7, "mean_absolute_difference_in_changes_between_members_as_percent_of_their_mean_size": 6.1}, "RPBE-D3 against r²SCAN+rVV10": {"on_each_member's_sign": {"agree": 3, "disagree": 0}, "on_each_pair's_order": {"agree": 3, "disagree": 0}, "mean_difference": 0.807, "mean_absolute_difference_as_percent_of_the_mean_size": 32.6, "mean_absolute_difference_in_changes_between_members_as_percent_of_their_mean_size": 14.8}, "HSE06-D3 against r²SCAN+rVV10": {"on_each_member's_sign": {"agree": 3, "disagree": 0}, "on_each_pair's_order": {"agree": 3, "disagree": 0}, "mean_difference": 0.00667, "mean_absolute_difference_as_percent_of_the_mean_size": 0.8, "mean_absolute_difference_in_changes_between_members_as_percent_of_their_mean_size": 5.2}, "ωB97M-V against r²SCAN+rVV10": {"on_each_member's_sign": {"agree": 3, "disagree": 0}, "on_each_pair's_order": {"agree": 3, "disagree": 0}, "mean_difference": -0.127, "mean_absolute_difference_as_percent_of_the_mean_size": 5.1, "mean_absolute_difference_in_changes_between_members_as_percent_of_their_mean_size": 0.9}}}]}